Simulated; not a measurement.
{"material": "Pnma TaVO₅(100) on P4₂/mnm TiO₂(101)", "family": "junctions of semiconductors and insulators", "design": {"substrate": "TiO2", "film": "TaVO5", "fit": 1}, "method": "One abrupt interface between two stoichiometric slabs in vacuum, at 0 K, with the film strained to the substrate. Indices are on the axes of each space group's standard setting. Each crystal was relaxed beforehand in r²SCAN+rVV10 in VASP. The learned potential PET-MAD ranked its faces and endings, and with D3 chose the arrangement, and but for magnetic metals and some other magnets set the film's thinning and inner displacements and each slab's far face, which DFT holds as they are. r²SCAN+rVV10 in our DFT code (PAW, 480 eV, dipole correction) relaxed up to 6 Å on each side of the interface, and the same atoms of each slab alone, for up to three pairs of endings. The values are those of the pair with the highest work of separation less the cost of its two cuts, which is the potential's less what the bare slabs gain in DFT. Band edges are those of the unstrained bulk crystals in HSE06, plus any spin–orbit shift from r²SCAN in VASP, lined up by the atoms' potentials in each slab's middle, and followed to the interface along any field there.", "check_against_measurements": {"summary": "The valence offsets were compared with published measurements on 103 pairs, whatever face was measured, and the conduction offsets on 40, many of them derived from measured gaps. They were 0.91 and 0.93 eV off (root mean square). Half of the valence offsets were within 0.38 eV, but 19 missed by over 1 eV, and the worst by 3.9 eV. Sorted afterwards, those with a face that is said to be made neutral by a partly filled plane, or with a warning of a field, did no better than predicting no change, and those with a gap of over 6 eV were about 1.2 eV off. The work and the dipole are unchecked. About a fifth of the library was added after this comparison: most of its magnets, ordered alloys and semimetals, every crystal of over 24 atoms, and those with Pr, Nd or a noble gas.", "properties": {"valence offset": {"bar": "missed, with a mean error in a change of 0.92 eV, against a bar of 0.35 and 1.76 for predicting no change", "least_change_taken_as_resolved": "0.95 eV"}, "conduction offset": {"bar": "missed, with a mean error in a change of 0.70 eV, against a bar of 0.35 and 1.42 for predicting no change", "least_change_taken_as_resolved": "0.95 eV"}}}, "warnings": ["Only those faces of TaVO₅ that have small cells were tried, so it may have one of lower energy.", "Nothing tests how far the two crystals would react in time, or whether this interface could be grown. Other faces, endings or oxygen contents can give very different values."], "caution": "Some of these results are doubtful; see the notes after them.", "substrate": {"formula": "TiO2", "space_group": "P4_2/mnm", "lattice_lengths_A": [4.587, 4.587, 2.957], "face": "(101)", "cells_in_the_ending": 1, "outer_planes_before_relaxing": "O₂, Ti₂ at 0.8 Å, O₂ at 1.5 Å, O₂ at 2.5 Å", "on_the_relaxed_bare_face": "each element's outermost atom lies at a depth of 0.0 Å for O and 0.8 Å for Ti", "hse06_gap_eV": 3.37, "r2scan_rvv10_gap_without_spin_orbit_coupling_eV": 2.21, "spin_orbit_coupling_included": false, "bare_ionisation_energy_eV": 7.54, "bare_electron_affinity_eV": 4.16}, "film": {"formula": "TaVO5", "space_group": "Pnma", "lattice_lengths_A": [11.886, 5.54, 6.951], "face": "(100)", "cells_in_the_ending": 1, "outer_planes_before_relaxing": "O, V at 1.7 Å, O₂ at 2.1 Å, TaO at 2.7 Å", "on_the_relaxed_bare_face": "each element's outermost atom lies at a depth of 0.0 Å for O, 1.5 Å for V and 2.8 Å for Ta", "note": "The lattice lengths are the unstrained crystal's, and the bare levels the strained film's.", "hse06_gap_eV": 3.5, "r2scan_rvv10_gap_without_spin_orbit_coupling_eV": 2.52, "spin_orbit_coupling_included": true, "bare_ionisation_energy_eV": 9.45, "bare_electron_affinity_eV": 5.95}, "fit": "2 cells of TaVO₅(100) on 3 of TiO₂(101), with [010] along [10-1], in 75.1 Å² and 256 atoms; the film is strained by −1.0% and −1.5% in the plane and +0.9% along its normal", "values": {"valence_offset_eV": -1.31, "conduction_offset_eV": -1.19, "work_of_separation_J_per_m2": 0.58, "shortest_distance_across_A": 1.81, "interface_dipole_eV": 0.61, "alignment": "staggered (type II), with the lower conduction edge in TaVO₅ and the higher valence edge in TiO₂"}, "standard_errors": {}, "definitions": {"valence_offset_eV": "The film's valence edge less the substrate's.", "conduction_offset_eV": "The film's conduction edge less the substrate's.", "work_of_separation_J_per_m2": "The energy to part the interface into two relaxed slabs, with the film still strained.", "shortest_distance_across_A": "The shortest distance between an atom of the substrate and one of the film.", "interface_dipole_eV": "How far joining raises the film's levels against the substrate's, from where a common vacuum level puts them."}, "search": ["the learned potential PET-MAD, with D3's dispersion, relaxed 32 placings, and has a work of separation of 0.59 J/m² for this one", "TiO₂ ends, before relaxing and in one cell of its face, in O₂, Ti₂ at 0.8 Å, O₂ at 1.5 Å, O₂ at 2.5 Å", "TaVO₅ ends, before relaxing and in one cell of its face, in O, V at 1.7 Å, O₂ at 2.1 Å, TaO at 2.7 Å"], "other_endings": [], "bonding": "shortest distance across 1.81 Å (V–O, the film's atom first); contacts within 1.17 times their covalent radii and 0.7 Å of both atoms' shortest: V–O 1.3 per nm² at 1.81 Å, O–Ti 2.7 per nm² at 1.95–2.00 Å", "structure": {"cell_A": [[0.0, 5.458, 0.0], [-13.762, 0.0, 0.0], [0.0, 0.0, 57.6]], "symbols": "O O Ti Ti O O O O Ti Ti O O O O Ti Ti O O O O Ti Ti O O O O Ti Ti O O O O Ti Ti O O O O Ti Ti O O O O Ti Ti O O O O Ti Ti O O O O Ti Ti O O O O Ti Ti O O O O Ti Ti O O O O Ti Ti O O O O Ti Ti O O O O Ti Ti O O O O Ti Ti O O O O Ti Ti O O O O Ti Ti O O O O Ti Ti O O O O Ti Ti O O O O Ti Ti O O O O Ti Ti O O O O Ti Ti O O O O Ti Ti O O O V O O O Ta O O Ta O O O V O O V O O O Ta O O Ta O O O V O O V O O O Ta O O Ta O O O V O O V O O O Ta O O Ta O O O V O O V O O O Ta O O Ta O O O V O O V O O O Ta O O Ta O O O V O O V O O O Ta O O Ta O O O V O O V O O O Ta O O Ta O O O V O", "substrate_atoms": 144, "positions_from_the_learned_potential_A": [[-7.84, 4.52, 6.86], [-8.21, 1.8, 6.86], [-8.95, 0.34, 7.67], [-7.11, 3.07, 7.67], [-5.98, 1.43, 8.31], [-5.49, 4.16, 8.31], [-7.81, 2.94, 9.34], [-8.25, 0.21, 9.34], [-9.28, 4.09, 10.02], [-6.77, 1.36, 10.02], [-5.97, 5.3, 10.81], [-5.5, 2.57, 10.81], [-7.77, 1.35, 11.78], [-8.28, 4.08, 11.78], [-9.18, 2.55, 12.55], [-6.88, 5.28, 12.55], [-5.98, 3.73, 13.3], [-5.49, 1.0, 13.3], [-7.78, 5.24, 14.27], [-8.28, 2.51, 14.27], [-9.18, 0.95, 15.03], [-6.88, 3.68, 15.03], [-5.98, 2.12, 15.79], [-5.49, 4.85, 15.79], [-7.78, 3.63, 16.76], [-8.28, 0.91, 16.76], [-9.18, 4.81, 17.52], [-6.88, 2.08, 17.52], [-5.98, 0.52, 18.27], [-5.49, 3.25, 18.27], [-7.78, 2.03, 19.25], [-8.28, 4.76, 19.25], [-9.18, 3.2, 20.0], [-6.88, 0.48, 20.0], [-5.98, 4.4, 20.74], [-5.48, 1.68, 20.78], [-7.77, 0.45, 21.74], [-8.25, 3.18, 21.74], [-9.13, 1.68, 22.49], [-6.95, 4.37, 22.55], [-5.94, 2.82, 23.26], [-5.45, 0.06, 23.17], [-7.72, 4.38, 24.25], [-8.27, 1.61, 24.22], [-9.33, 5.37, 24.86], [-6.84, 2.57, 25.02], [-5.96, 1.11, 25.57], [-5.35, 3.87, 25.73], [-3.26, 4.52, 6.86], [-3.63, 1.8, 6.86], [-4.36, 0.34, 7.67], [-2.52, 3.07, 7.67], [-1.39, 1.43, 8.31], [-0.9, 4.16, 8.31], [-3.22, 2.94, 9.34], [-3.66, 0.21, 9.34], [-4.69, 4.09, 10.02], [-2.19, 1.36, 10.02], [-1.38, 5.3, 10.81], [-0.91, 2.57, 10.81], [-3.18, 1.35, 11.78], [-3.7, 4.08, 11.78], [-4.59, 2.55, 12.55], [-2.29, 5.28, 12.55], [-1.4, 3.73, 13.3], [-0.9, 1.0, 13.3], [-3.19, 5.24, 14.27], [-3.69, 2.51, 14.27], [-4.59, 0.95, 15.03], [-2.29, 3.68, 15.03], [-1.4, 2.12, 15.79], [-0.9, 4.85, 15.79], [-3.19, 3.63, 16.76], [-3.69, 0.91, 16.76], [-4.59, 4.81, 17.52], [-2.29, 2.08, 17.52], [-1.4, 0.52, 18.27], [-0.9, 3.25, 18.27], [-3.19, 2.03, 19.25], [-3.69, 4.76, 19.25], [-4.59, 3.2, 20.0], [-2.29, 0.48, 20.0], [-1.4, 4.41, 20.75], [-0.88, 1.68, 20.74], [-3.2, 0.47, 21.72], [-3.67, 3.18, 21.72], [-4.57, 1.73, 22.53], [-2.38, 4.42, 22.49], [-1.34, 2.81, 23.19], [-0.94, 0.1, 23.21], [-3.2, 4.28, 24.17], [-3.67, 1.55, 24.28], [-4.71, 5.42, 24.82], [-2.06, 2.68, 24.84], [-1.28, 1.28, 25.71], [-1.08, 4.04, 25.65], [-12.43, 4.52, 6.86], [-12.8, 1.8, 6.86], [-13.53, 0.34, 7.67], [-11.7, 3.07, 7.67], [-10.57, 1.43, 8.31], [-10.08, 4.16, 8.31], [-12.39, 2.94, 9.34], [-12.84, 0.21, 9.34], [-0.11, 4.09, 10.02], [-11.36, 1.36, 10.02], [-10.56, 5.3, 10.81], [-10.09, 2.57, 10.81], [-12.36, 1.35, 11.78], [-12.87, 4.08, 11.78], [0.0, 2.55, 12.55], [-11.47, 5.28, 12.55], [-10.57, 3.73, 13.3], [-10.07, 1.0, 13.3], [-12.37, 5.24, 14.27], [-12.86, 2.51, 14.27], [0.0, 0.95, 15.03], [-11.47, 3.68, 15.03], [-10.57, 2.12, 15.79], [-10.07, 4.85, 15.79], [-12.37, 3.63, 16.76], [-12.86, 0.91, 16.76], [0.0, 4.81, 17.52], [-11.47, 2.08, 17.52], [-10.57, 0.52, 18.27], [-10.07, 3.25, 18.27], [-12.37, 2.03, 19.25], [-12.86, 4.76, 19.25], [0.0, 3.2, 20.0], [-11.47, 0.48, 20.0], [-10.55, 4.41, 20.72], [-10.06, 1.68, 20.77], [-12.36, 0.44, 21.72], [-12.83, 3.18, 21.71], [-13.61, 1.66, 22.52], [-11.55, 4.34, 22.57], [-10.56, 2.79, 23.23], [-10.07, 0.06, 23.21], [-12.39, 4.38, 24.18], [-12.82, 1.58, 24.2], [-0.24, 5.43, 24.87], [-11.26, 2.63, 25.03], [-10.38, 1.25, 25.75], [-10.07, 3.96, 25.65], [-2.7, 0.85, 50.74], [-9.02, 0.62, 49.29], [-8.11, 4.55, 49.25], [-7.91, 1.92, 48.87], [-3.48, 0.62, 48.12], [-7.2, 3.46, 47.97], [-6.05, 4.98, 47.63], [-5.69, 2.33, 47.5], [-4.88, 0.76, 46.82], [-8.27, 3.57, 46.48], [-3.96, 4.55, 45.91], [-3.47, 1.85, 45.74], [-2.86, 3.39, 45.5], [-5.83, 0.85, 45.05], [-9.23, 3.6, 43.9], [-6.11, 0.86, 43.34], [-6.97, 4.92, 42.93], [-7.03, 2.21, 42.93], [-4.68, 0.83, 42.43], [-8.29, 3.6, 42.18], [-9.4, 4.95, 41.47], [-9.38, 2.23, 41.46], [-3.6, 0.87, 40.76], [-7.21, 3.63, 40.5], [-4.93, 5.01, 39.99], [-4.85, 2.26, 40.01], [-5.78, 3.61, 39.59], [-2.67, 0.86, 39.04], [-6.11, 3.59, 37.9], [-9.22, 0.87, 37.34], [-8.31, 4.97, 36.92], [-8.36, 2.26, 36.94], [-3.78, 0.9, 36.43], [-7.04, 3.59, 36.18], [-5.96, 4.96, 35.47], [-5.94, 2.24, 35.46], [-4.85, 0.86, 34.76], [-8.12, 3.55, 34.5], [-3.59, 4.93, 34.02], [-3.53, 2.19, 34.0], [-2.67, 3.58, 33.59], [-5.78, 0.86, 33.03], [-9.25, 3.58, 31.86], [-6.32, 1.07, 31.45], [-7.56, 0.02, 31.16], [-6.79, 2.66, 31.19], [-4.93, 0.7, 30.43], [-8.21, 3.72, 30.17], [-9.36, 4.93, 29.21], [-8.96, 2.16, 29.4], [-3.84, 0.82, 28.94], [-6.7, 4.15, 29.0], [-4.52, 5.13, 27.68], [-4.9, 2.33, 28.07], [-5.84, 3.63, 27.54], [-7.29, 3.0, 26.84], [-9.59, 0.85, 50.74], [-2.14, 0.62, 49.29], [-1.23, 4.55, 49.25], [-1.03, 1.92, 48.87], [-10.36, 0.62, 48.12], [-0.32, 3.46, 47.97], [-12.93, 4.98, 47.63], [-12.57, 2.33, 47.5], [-11.76, 0.76, 46.82], [-1.39, 3.57, 46.48], [-10.84, 4.55, 45.91], [-10.35, 1.85, 45.74], [-9.74, 3.39, 45.5], [-12.71, 0.85, 45.05], [-2.35, 3.6, 43.9], [-12.99, 0.86, 43.34], [-0.09, 4.92, 42.93], [-0.15, 2.21, 42.93], [-11.56, 0.83, 42.43], [-1.41, 3.6, 42.18], [-2.51, 4.95, 41.47], [-2.5, 2.23, 41.46], [-10.48, 0.87, 40.76], [-0.33, 3.63, 40.5], [-11.81, 5.01, 39.99], [-11.73, 2.26, 40.01], [-12.66, 3.61, 39.59], [-9.55, 0.86, 39.04], [-12.99, 3.59, 37.9], [-2.34, 0.87, 37.34], [-1.43, 4.97, 36.92], [-1.48, 2.26, 36.94], [-10.66, 0.9, 36.43], [-0.16, 3.59, 36.18], [-12.84, 4.96, 35.47], [-12.82, 2.24, 35.46], [-11.74, 0.86, 34.76], [-1.24, 3.55, 34.5], [-10.47, 4.93, 34.02], [-10.41, 2.19, 34.0], [-9.55, 3.58, 33.59], [-12.66, 0.86, 33.03], [-2.35, 3.5, 31.87], [-13.05, 0.77, 31.39], [-0.09, 4.82, 31.09], [-0.17, 2.08, 30.83], [-11.37, 0.72, 30.72], [-1.5, 3.54, 30.11], [-2.49, 5.05, 29.55], [-2.51, 2.25, 29.19], [-10.5, 0.97, 29.13], [-0.19, 3.78, 28.66], [-11.73, 0.01, 27.98], [-11.41, 2.73, 28.85], [-12.39, 3.81, 27.98], [-12.49, 3.12, 26.5]], "relaxed_positions_A": [[-7.84, 4.52, 6.86], [-8.21, 1.8, 6.86], [-8.95, 0.34, 7.67], [-7.11, 3.07, 7.67], [-5.98, 1.43, 8.31], [-5.49, 4.16, 8.31], [-7.81, 2.94, 9.34], [-8.25, 0.21, 9.34], [-9.28, 4.09, 10.02], [-6.77, 1.36, 10.02], [-5.97, 5.3, 10.81], [-5.5, 2.57, 10.81], [-7.77, 1.35, 11.78], [-8.28, 4.08, 11.78], [-9.18, 2.55, 12.55], [-6.88, 5.28, 12.55], [-5.98, 3.73, 13.3], [-5.49, 1.0, 13.3], [-7.78, 5.24, 14.27], [-8.28, 2.51, 14.27], [-9.18, 0.95, 15.03], [-6.88, 3.68, 15.03], [-5.98, 2.12, 15.79], [-5.49, 4.85, 15.79], [-7.78, 3.63, 16.76], [-8.28, 0.91, 16.76], [-9.18, 4.81, 17.52], [-6.88, 2.08, 17.52], [-5.98, 0.52, 18.27], [-5.49, 3.25, 18.27], [-7.78, 2.03, 19.25], [-8.28, 4.76, 19.25], [-9.18, 3.2, 20.0], [-6.88, 0.48, 20.0], [-5.98, 4.39, 20.76], [-5.48, 1.67, 20.8], [-7.77, 0.44, 21.75], [-8.25, 3.16, 21.75], [-9.14, 1.65, 22.48], [-6.94, 4.35, 22.55], [-5.94, 2.8, 23.28], [-5.44, 0.05, 23.17], [-7.71, 4.36, 24.27], [-8.27, 1.6, 24.22], [-9.32, 5.35, 24.88], [-6.85, 2.52, 25.0], [-5.96, 1.07, 25.58], [-5.35, 3.84, 25.76], [-3.26, 4.52, 6.86], [-3.63, 1.8, 6.86], [-4.36, 0.34, 7.67], [-2.52, 3.07, 7.67], [-1.39, 1.43, 8.31], [-0.9, 4.16, 8.31], [-3.22, 2.94, 9.34], [-3.66, 0.21, 9.34], [-4.69, 4.09, 10.02], [-2.19, 1.36, 10.02], [-1.38, 5.3, 10.81], [-0.91, 2.57, 10.81], [-3.18, 1.35, 11.78], [-3.7, 4.08, 11.78], [-4.59, 2.55, 12.55], [-2.29, 5.28, 12.55], [-1.4, 3.73, 13.3], [-0.9, 1.0, 13.3], [-3.19, 5.24, 14.27], [-3.69, 2.51, 14.27], [-4.59, 0.95, 15.03], [-2.29, 3.68, 15.03], [-1.4, 2.12, 15.79], [-0.9, 4.85, 15.79], [-3.19, 3.63, 16.76], [-3.69, 0.91, 16.76], [-4.59, 4.81, 17.52], [-2.29, 2.08, 17.52], [-1.4, 0.52, 18.27], [-0.9, 3.25, 18.27], [-3.19, 2.03, 19.25], [-3.69, 4.76, 19.25], [-4.59, 3.2, 20.0], [-2.29, 0.48, 20.0], [-1.4, 4.4, 20.77], [-0.88, 1.67, 20.76], [-3.19, 0.46, 21.74], [-3.67, 3.17, 21.72], [-4.56, 1.71, 22.51], [-2.37, 4.4, 22.49], [-1.34, 2.8, 23.21], [-0.94, 0.1, 23.23], [-3.22, 4.26, 24.18], [-3.66, 1.52, 24.29], [-4.67, 5.43, 24.81], [-2.05, 2.68, 24.87], [-1.24, 1.3, 25.72], [-1.1, 4.06, 25.67], [-12.43, 4.52, 6.86], [-12.8, 1.8, 6.86], [-13.53, 0.34, 7.67], [-11.7, 3.07, 7.67], [-10.57, 1.43, 8.31], [-10.08, 4.16, 8.31], [-12.39, 2.94, 9.34], [-12.84, 0.21, 9.34], [-0.11, 4.09, 10.02], [-11.36, 1.36, 10.02], [-10.56, 5.3, 10.81], [-10.09, 2.57, 10.81], [-12.36, 1.35, 11.78], [-12.87, 4.08, 11.78], [0.0, 2.55, 12.55], [-11.47, 5.28, 12.55], [-10.57, 3.73, 13.3], [-10.07, 1.0, 13.3], [-12.37, 5.24, 14.27], [-12.86, 2.51, 14.27], [0.0, 0.95, 15.03], [-11.47, 3.68, 15.03], [-10.57, 2.12, 15.79], [-10.07, 4.85, 15.79], [-12.37, 3.63, 16.76], [-12.86, 0.91, 16.76], [0.0, 4.81, 17.52], [-11.47, 2.08, 17.52], [-10.57, 0.52, 18.27], [-10.07, 3.25, 18.27], [-12.37, 2.03, 19.25], [-12.86, 4.76, 19.25], [0.0, 3.2, 20.0], [-11.47, 0.48, 20.0], [-10.55, 4.4, 20.74], [-10.06, 1.66, 20.78], [-12.36, 0.43, 21.73], [-12.83, 3.17, 21.71], [-13.63, 1.64, 22.51], [-11.54, 4.33, 22.57], [-10.55, 2.78, 23.24], [-10.07, 0.05, 23.23], [-12.39, 4.38, 24.17], [-12.8, 1.57, 24.19], [-0.21, 5.42, 24.89], [-11.26, 2.59, 25.02], [-10.37, 1.23, 25.79], [-10.08, 3.95, 25.65], [-2.7, 0.84, 50.74], [-9.02, 0.61, 49.29], [-8.11, 4.54, 49.26], [-7.9, 1.91, 48.87], [-3.47, 0.61, 48.12], [-7.2, 3.45, 47.97], [-6.05, 4.97, 47.63], [-5.68, 2.32, 47.51], [-4.88, 0.75, 46.82], [-8.27, 3.56, 46.48], [-3.96, 4.53, 45.91], [-3.46, 1.84, 45.74], [-2.86, 3.37, 45.5], [-5.83, 0.84, 45.05], [-9.23, 3.58, 43.9], [-6.11, 0.84, 43.34], [-6.97, 4.91, 42.94], [-7.03, 2.2, 42.93], [-4.68, 0.82, 42.43], [-8.29, 3.58, 42.18], [-9.39, 4.94, 41.47], [-9.38, 2.21, 41.47], [-3.6, 0.86, 40.76], [-7.21, 3.61, 40.51], [-4.93, 5.0, 39.99], [-4.85, 2.25, 40.01], [-5.78, 3.6, 39.59], [-2.66, 0.85, 39.04], [-6.11, 3.58, 37.9], [-9.22, 0.86, 37.34], [-8.31, 4.96, 36.92], [-8.36, 2.24, 36.94], [-3.77, 0.89, 36.44], [-7.04, 3.58, 36.18], [-5.95, 4.95, 35.47], [-5.94, 2.22, 35.46], [-4.85, 0.85, 34.76], [-8.12, 3.54, 34.5], [-3.59, 4.92, 34.02], [-3.52, 2.18, 34.0], [-2.67, 3.57, 33.59], [-5.78, 0.85, 33.04], [-9.24, 3.57, 31.89], [-6.35, 1.07, 31.45], [-7.6, 0.01, 31.17], [-6.81, 2.66, 31.2], [-4.97, 0.66, 30.43], [-8.2, 3.75, 30.14], [-9.4, 4.93, 29.21], [-8.97, 2.18, 29.39], [-3.87, 0.82, 28.95], [-6.74, 4.16, 28.98], [-4.52, 5.12, 27.69], [-4.9, 2.32, 28.09], [-5.85, 3.6, 27.49], [-7.3, 2.95, 26.85], [-9.58, 0.84, 50.74], [-2.14, 0.61, 49.29], [-1.23, 4.54, 49.26], [-1.02, 1.91, 48.87], [-10.36, 0.61, 48.12], [-0.32, 3.45, 47.97], [-12.93, 4.97, 47.63], [-12.56, 2.32, 47.51], [-11.76, 0.75, 46.82], [-1.39, 3.56, 46.48], [-10.84, 4.53, 45.91], [-10.35, 1.84, 45.74], [-9.74, 3.37, 45.5], [-12.71, 0.84, 45.05], [-2.34, 3.58, 43.9], [-12.99, 0.84, 43.34], [-0.09, 4.91, 42.94], [-0.15, 2.2, 42.93], [-11.56, 0.82, 42.43], [-1.41, 3.58, 42.18], [-2.51, 4.94, 41.47], [-2.49, 2.21, 41.47], [-10.48, 0.86, 40.76], [-0.33, 3.61, 40.51], [-11.81, 5.0, 39.99], [-11.73, 2.25, 40.01], [-12.66, 3.6, 39.59], [-9.55, 0.85, 39.04], [-12.99, 3.58, 37.9], [-2.34, 0.86, 37.34], [-1.43, 4.96, 36.92], [-1.48, 2.24, 36.94], [-10.66, 0.89, 36.44], [-0.16, 3.58, 36.18], [-12.83, 4.95, 35.47], [-12.82, 2.22, 35.46], [-11.73, 0.85, 34.76], [-1.24, 3.54, 34.5], [-10.47, 4.92, 34.02], [-10.4, 2.18, 34.0], [-9.55, 3.57, 33.59], [-12.66, 0.85, 33.04], [-2.33, 3.51, 31.9], [-13.03, 0.79, 31.38], [-0.08, 4.84, 31.05], [-0.15, 2.11, 30.86], [-11.36, 0.74, 30.7], [-1.5, 3.54, 30.1], [-2.53, 5.03, 29.6], [-2.51, 2.23, 29.24], [-10.51, 0.99, 29.09], [-0.23, 3.78, 28.64], [-11.78, 0.02, 27.98], [-11.45, 2.74, 28.84], [-12.42, 3.81, 27.96], [-12.51, 3.14, 26.48]], "largest_force_eV_per_A": 0.05}, "notes_on_the_results": {"warnings": ["The joined cell has rearranged, moving an atom of O in TaVO₅ by 1.6 Å, and another search could end elsewhere."]}, "run_times": ["structure search with the learned potential PET-MAD and D3 (256 atoms): 1,163 s on 16 vCPUs (Intel Xeon).", "r²SCAN+rVV10 potentials and edges of a bulk crystal in our DFT code, 2 runs (6 to 28 atoms): 4 to 12 s each on 16 vCPUs (AMD EPYC, Intel Xeon).", "HSE06 band edges of a bulk crystal in our DFT code (6 atoms): 6 s on 16 vCPUs (AMD EPYC).", "HSE06 band edges of a bulk crystal in our DFT code (28 atoms): 8 s on 60 vCPUs (AMD EPYC).", "r²SCAN+rVV10 relaxation of a slab in our DFT code, 3 runs (112 to 256 atoms): 165 to 1,970 s each on 16 vCPUs (AMD EPYC).", "r²SCAN+rVV10 single point of a slab in our DFT code, 3 runs (112 to 256 atoms): 51 to 400 s each on 16 vCPUs (AMD EPYC)."]}